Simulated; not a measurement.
{"series": "Adsorption of SiMe3(NMe2) on AlN(0001)", "what_changes": "how the surface is ended", "about": "These values are gathered from the members' own records, and the series may have further members that aren't given here. A pair of members is compared in the methods that have both. The methods disagree on it if two put it in opposite orders, each by more than any stated margin, and it's otherwise too close to tell if one is within that margin. Signs are counted likewise. A percentage is null where the mean size is within the margin. Agreement between methods doesn't show that they're right.", "quantities": [{"quantity": "adsorption energy, in eV", "methods_and_checks": ["Plane-wave PAW DFT, with one adsorbate in a periodic slab's cell. A learned potential proposed the poses, r²SCAN+rVV10 relaxed the best, and the other functionals took its lowest structure, which they relaxed again on metals and left as it was elsewhere, so another form may be lower in them. Each value is for the lowest structure found in which the adsorbate stays whole, counted from the clean slab and the free adsorbate, and is negative for binding. A member that reacted in every start, or in effect in its lowest structure, is missing. Reactions weren't searched for and no barrier was calculated, so a member with no remark on a lower product may be only metastable too. Members can also differ in their cell, as each one's coverage shows, and unlike surfaces in their slab's thickness and in how fully they're ended."], "members": [{"member": "AlN(0001), with three F for every four top Al atoms", "note": "1.0 per nm²; N bonded to the surface's Al at 2.08 Å, with 7 Al–F bonds of the slab opened; its class is unchecked against measurements", "r²SCAN+rVV10": -2.4, "rev-vdW-DF2": -1.88, "RPBE-D3": -2.06, "HSE06-D3": -2.51, "ωB97M-V": -2.29}, {"member": "AlN(0001), with NH₂ on three in four of the top Al atoms and NH₃ on the rest", "note": "1.0 per nm²; no bond to the surface; its class is unchecked against measurements", "r²SCAN+rVV10": -0.62, "rev-vdW-DF2": -0.55, "RPBE-D3": -0.63, "HSE06-D3": -0.64, "ωB97M-V": -0.68}, {"member": "AlN(0001), with OH on three in four of the top Al atoms and H₂O on the rest", "note": "1.0 per nm²; hydrogen-bonded; counted from a metastable form of the clean slab; its class is unchecked against measurements", "r²SCAN+rVV10": -0.7, "rev-vdW-DF2": -0.61, "RPBE-D3": -0.65, "HSE06-D3": -0.69, "ωB97M-V": -0.73}], "agreement": {"margin": 0.05, "all methods": {"on_each_member's_sign": {"agree": 3, "disagree": 0}, "on_each_pair's_order": {"agree": 2, "disagree": 0, "too_close_to_tell": 1}}, "rev-vdW-DF2 against r²SCAN+rVV10": {"on_each_member's_sign": {"agree": 3, "disagree": 0}, "on_each_pair's_order": {"agree": 3, "disagree": 0}, "mean_difference": 0.227, "mean_absolute_difference_as_percent_of_the_mean_size": 18.3, "mean_absolute_difference_in_changes_between_members_as_percent_of_their_mean_size": 25.3}, "RPBE-D3 against r²SCAN+rVV10": {"on_each_member's_sign": {"agree": 3, "disagree": 0}, "on_each_pair's_order": {"agree": 2, "disagree": 0, "too_close_to_tell": 1}, "mean_difference": 0.127, "mean_absolute_difference_as_percent_of_the_mean_size": 10.8, "mean_absolute_difference_in_changes_between_members_as_percent_of_their_mean_size": 19.7}, "HSE06-D3 against r²SCAN+rVV10": {"on_each_member's_sign": {"agree": 3, "disagree": 0}, "on_each_pair's_order": {"agree": 2, "disagree": 0, "too_close_to_tell": 1}, "mean_difference": -0.04, "mean_absolute_difference_as_percent_of_the_mean_size": 3.8, "mean_absolute_difference_in_changes_between_members_as_percent_of_their_mean_size": 6.7}, "ωB97M-V against r²SCAN+rVV10": {"on_each_member's_sign": {"agree": 3, "disagree": 0}, "on_each_pair's_order": {"agree": 2, "disagree": 0, "too_close_to_tell": 1}, "mean_difference": 0.00667, "mean_absolute_difference_as_percent_of_the_mean_size": 5.4, "mean_absolute_difference_in_changes_between_members_as_percent_of_their_mean_size": 9.6}}}]}